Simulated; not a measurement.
{"formula": "Ba2Al6O11", "space_group": "Pnnm", "property": "a calculation that gave no result", "of": {"calculation": "a search for hops in a learned potential", "settings": {"ion": "O", "by": "interstitial"}}, "method": {"name": "a search for hops in a learned potential, for the crystal as relaxed in r²SCAN", "program": "UPET 0.3.1, and the DFT code"}, "notes": ["The remaining notes are on the crystal's structure and ground state.", "The gap in r²SCAN is typically 20 to 30% too narrow, by our tests."], "structure": {"cell": {"a": 4.923, "b": 22.766, "c": 8.483}, "sites": [["Ba", "4g", 0.0305, 0.1558, 0], ["Ba", "4g", 0.3936, 0.6386, 0], ["Al", "2a", 0, 0, 0], ["Al", "2c", 0, 0.5, 0], ["Al", "4e", 0, 0, 0.3327], ["Al", "8h", 0.011, 0.4274, 0.3194], ["Al", "8h", 0.1129, 0.2869, 0.2039], ["O", "4g", 0.0649, 0.2953, 0], ["O", "4g", 0.3274, 0.4579, 0], ["O", "4g", 0.3338, 0.0565, 0], ["O", "8h", 0.011, 0.3501, 0.3058], ["O", "8h", 0.0365, 0.7792, 0.2644], ["O", "8h", 0.1519, 0.9538, 0.1626], ["O", "8h", 0.1763, 0.5461, 0.1601]], "relaxed_in": "r²SCAN", "starting_structure": "a guess, made by putting other elements into another crystal's structure, and relaxing or resizing it with learned potentials"}, "ground_state": {"method": "r²SCAN", "program": "dft", "energy_above_hull_meV_per_atom": 0, "magnetic_order": "none"}, "notes_on_the_results": {"notes": ["No barrier is given for interstitial O, since the search in the learned potential failed to reach the saddle of a hop that may decide the barrier, and a second search, in PET-OMat, gave no sound path either. So DFT had no sound path to calculate. The search ran in the learned potential PET-MAD, in a supercell of 152 atoms that repeats every 9.8 Å, with the crystal's lattice held. The interstitial and its saddles were then relaxed again in a cell of 304 atoms (9.8 Å), whose energies are given. The potential has no notion of charge. The interstitial can rest in several forms. Form A is at (0.20, 0.40, 0.09), with 1 Al at 2.03 Å and 1 O at 1.49 Å. Form B, which is 0.03 eV higher, is at (0.35, 0.40, 0.31), with 1 Al at 1.82 Å and 1 O at 1.47 Å. Form C, which is 0.01 eV higher, is at (0.03, 0.32, 0.40), with 1 Al at 1.90 Å and 1 O at 1.50 Å. Form D, which is as low, is at (0.08, 0.33, 0.05), with 1 Al at 1.80 Å and 1 O at 1.47 Å. Form I, which is 0.30 eV higher, is a pair of O atoms 1.52 Å apart that share one O7 site. Form J, which is 0.33 eV higher, is at (0.01, 0.25, 0.40), with 1 Al at 1.88 Å and 1 O at 1.51 Å. Form M, which is 0.70 eV lower, is at (0.05, 0.28, 0.45), with 1 Al at 1.85 Å, 2 Ba at 2.68 Å and 4 O at 2.39 to 2.79 Å. Form E is 0.04 eV higher, F is 0.17 eV higher, G is 0.37 eV lower, H is 0.19 eV higher, K is 0.37 eV higher, L is 0.38 eV higher, N is 0.50 eV higher, O is 0.65 eV higher and P is 0.69 eV higher. Energies are counted from the interstitial's lowest form. The interstitial's lowest hops are one from form M to form M, of 0.87 Å along c, with its saddle at 0.63 eV in the smaller cell; one from form A to form A, of 1.51 Å along c, at 0.76 eV (0.09 in the smaller cell); one from form M to form D, in which 2 atoms move, but not in step, by 2.29 and 1.96 Å, at 0.88 eV (0.65 in the smaller cell); one from form J to form J, in which 2 atoms move together, by 2.70 and 1.38 Å, at 1.03 eV; one from form C to form J, in which 2 atoms move, but not in step, by 2.71 and 1.38 Å, at 1.03 eV. A saddle that is given only for the smaller cell couldn't be followed into the larger. Of 160 candidate hops, 28 were followed to a saddle. The search dropped 50 of the 160 beforehand, for lying over about 5 eV halfway or for sliding to another resting place. As the potential relaxes them, without DFT, the hops that it followed to a saddle cross the crystal along a at 1.03 eV, which is at best an upper limit. That figure doesn't count as a value. Halfway along, and roughly relaxed by the potential in the smaller cell, 4 hops whose saddles weren't reached lie at 0.11 eV (though its saddle is probably over 0.40), 0.24 eV, 0.42 eV and 0.49 eV. The search broke down there, so that is no result. 2 of their bands had their highest images at 14.99 eV and 6.21 eV when given up, which is no result either. The search was then repeated with PET-OMat as the potential. As the potential relaxes them, without DFT, the hops that it followed to a saddle cross the crystal along c at 0.73 eV, which is at best an upper limit. That figure doesn't count as a value. Halfway along, and roughly relaxed by the potential in the smaller cell, 3 hops whose saddles weren't reached lie at 0.25 eV (though its saddle is probably over 0.38), 0.33 eV and 0.49 eV. The search broke down there, so that is no result. One of their bands had its highest image at 12.46 eV when given up, which is no result either. Every barrier, place, length and energy here, but the perfect crystal's, comes from structures that the learned potential relaxed and DFT didn't. Fixed settings of the search for hops, unless a run says otherwise: BFGS relaxes the defect's forms to 0.015 eV/Å or for 150 steps, whichever comes first. Each hop is first relaxed halfway along, in up to 5 of the roomiest ways past the atoms in between. Only hops that may bear on a barrier, and a few more, get a band, by one of those ways. Another way gets one only if its middle lies below that band's top, so a lower way can be missed. A band starts with 5 to 9 images between its ends, and has springs of 1 eV/Å² and the improved tangent. FIRE moves it to 0.3 eV/Å or for 25 steps, and then, with its top image climbing and looser limits for the others, to 0.04 eV/Å or for 80 steps. A band that passes a resting place is split there. A top image that hasn't settled is then moved on its own, by BFGS. A hop is given up if its ends relax to other places, if over 0.12 eV/Å is left on its top image, or if an atom jumps over 2.2 Å between images. In a larger cell BFGS relaxes each form and saddle to 0.01 eV/Å or for 110 steps, with a saddle kept from moving along its unstable mode, or along its band if none is found. It counts as lost there if its fastest atom's distance to one of its 4 nearest neighbours changes by over 0.3 Å. Any band still running 120 minutes into the search is stopped, and so is any relaxation at 180 minutes. Fixed settings of the denser bands in PET-MAD: up to 12 hops that still have no saddle, and may decide the easiest path or the barrier that was asked for, get such bands from two starts, and keep the lower. Those have 7 to 35 images between their ends, whatever number the run has set, and springs of 5 eV/Å². FIRE moves them whole for up to 250 steps, and only then do their top images climb, by BFGS. They are given up 220 minutes into the search, and in this potential the search's other two limits on time are 180 minutes longer than usual. Within one search, any second potential only recalculates the energies, with no atom moved, and its figures aren't given here."]}, "run_times": {"this_calculation": ["The learned potential PET-MAD, relaxations and nudged elastic bands for an interstitial's hops, then single points of the smaller cell in PET-OMat (153 atoms, at least 28 paths, minima and saddles relaxed again with 305 atoms): 5.2 h on 16 vCPUs (AMD EPYC).", "The learned potential PET-OMat, relaxations and nudged elastic bands for an interstitial's hops, then single points of the smaller cell in PET-MAD (153 atoms, at least 40 paths, minima and saddles relaxed again with 305 atoms): 5.2 h on 16 vCPUs (AMD EPYC).", "Together these used 166 vCPU-hours."]}}